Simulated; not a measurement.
{"material": "Fm-3m HoTe(100) on P-3m1 Ho₂O₂Se(01-11)", "family": "metals on semiconductors and insulators", "design": {"substrate": "Ho2O2Se", "film": "HoTe", "fit": 1}, "method": "One abrupt interface between two stoichiometric slabs in vacuum, at 0 K, with the film strained to the substrate. Indices are on the axes of each space group's standard setting. Each crystal was relaxed beforehand in r²SCAN+rVV10 in VASP. The learned potential PET-MAD ranked its faces and endings, and with D3 chose the arrangement, and but for magnetic metals and some other magnets set the film's thinning and inner displacements and each slab's far face, which DFT holds as they are. r²SCAN+rVV10 in our DFT code (PAW, 480 eV, dipole correction) relaxed up to 6 Å on each side of the interface, and the same atoms of each slab alone, for up to three pairs of endings. The values are those of the pair with the highest work of separation less the cost of its two cuts, which is the potential's less what the bare slabs gain in DFT. Band edges are those of the unstrained bulk crystals in HSE06, plus any spin–orbit shift from r²SCAN in VASP, lined up by the atoms' potentials in each slab's middle, and followed to the interface along any field there.", "check_against_measurements": {"summary": "The barriers were compared with published measurements on 249 pairs, whatever face was measured and with a pair's two barriers related by its measured gap, and were 0.45 eV off for electrons and 0.53 for holes (root mean square), with the largest misses on wide gaps. Their differences between two substrates under one metal beat predicting none, though for electrons only narrowly without the gaps of over 5 eV, but those between two metals on one substrate didn't: they were 0.44 eV off against 0.38, though 70% of those measured at 0.2 eV or more had the right sign. The works were compared with those of 62 pairs, mostly from liquid drops on ceramics or glass and then raised by 28% (the median by which the solid metals' calculated surface energies exceed their liquids' measured surface tensions), and were 0.76 J/m² too high on average, most of all on nitrides, SiC and diamond, and their differences were worse than predicting none (1.04 against 0.54 J/m²). The dipole is unchecked. Where two metals' barriers were calculated to differ by 0.65 eV or more, the measured difference was typically a third of that, so a ranking of metals is the calculation's, and may not hold in real contacts. The 25 electron barriers that were calculated at 0.6 eV or less, with 1.5 eV or more for holes, were 0.5 eV too low on average. About a fifth of the library was added after this comparison: most of its magnets, ordered alloys and semimetals, every crystal of over 24 atoms, and those with Pr, Nd or a noble gas. Eleven electron barriers with those metals, seven of them Cr's, were then 0.77 eV off, or 0.43 without Cr on BN, which was 2.2 eV too low. Three more were stopped unfinished.", "properties": {"electron barrier": {"bar": "missed, with an error in a change of substrate of 0.63 eV, against a bar of 0.40 and 1.31 for predicting no change", "least_change_taken_as_resolved": "0.65 eV"}, "hole barrier": {"bar": "missed, with an error in a change of substrate of 0.80 eV, against a bar of 0.40 and 1.71 for predicting no change", "least_change_taken_as_resolved": "0.8 eV"}}, "failed": {"a barrier's change between two metals on one substrate": "an error of 0.44 eV, against a bar of 0.40 and 0.38 for predicting no change", "work of separation": "an error in a change of 1.04 J/m², against a bar of 0.45 and 0.54 for predicting no change"}}, "known_limit": "Against measurements of liquid metals on crystals with a gap, this method's works of separation did worse than predicting no change. They are those of ideal, clean faces, and can be many times the measured ones, above all on diamond, SiC and nitrides. Where our DFT code holds a lanthanide's 4f shell in the core, it uses pslibrary's PAW files with an added f projector. That projector was set by agreement with VASP, so a repeat in VASP isn't wholly independent.", "warnings": ["The 4f electrons of Ho are held in the core, as for a trivalent atom, by pslibrary's PAW files with an added f projector that was set by agreement with VASP.", "Nothing tests how far the two crystals would react in time, or whether this interface could be grown. Other faces, endings or oxygen contents can give very different values."], "caution": "Some of these results are doubtful; see the notes after them.", "substrate": {"formula": "Ho2O2Se", "space_group": "P-3m1", "lattice_lengths_A": [3.79, 3.79, 6.744], "face": "(01-11)", "cells_in_the_ending": 1, "outer_planes_before_relaxing": "O, Ho₂Se at 0.9 Å, O at 1.7 Å, O at 3.0 Å", "on_the_relaxed_bare_face": "each element's outermost atom lies at a depth of 0.0 Å for O, 0.4 Å for Se and 0.6 Å for Ho", "hse06_gap_eV": 2.96, "r2scan_rvv10_gap_without_spin_orbit_coupling_eV": 2.48, "spin_orbit_coupling_included": true, "bare_ionisation_energy_eV": 5.27, "bare_electron_affinity_eV": 2.31}, "film": {"formula": "HoTe", "space_group": "Fm-3m", "lattice_lengths_A": [6.089, 6.089, 6.089], "face": "(100)", "cells_in_the_ending": 1, "outer_planes_before_relaxing": "HoTe, HoTe at 3.0 Å", "on_the_relaxed_bare_face": "each element's outermost atom lies at a depth of 0.0 Å for Te and 0.8 Å for Ho", "note": "The lattice lengths are the unstrained crystal's, and the bare levels the strained film's.", "bare_work_function_eV": 3.42}, "fit": "8 cells of HoTe(100) on 5 of Ho₂O₂Se(01-11), with [01-3] along [10-1-1], in 142.1 Å² and 239 atoms; the film is strained by −1.6% and −2.6% in the plane and +0.5% along its normal", "values": {"electron_barrier_eV": 0.87, "hole_barrier_eV": 2.09, "work_of_separation_J_per_m2": 0.44, "shortest_distance_across_A": 2.27, "interface_dipole_eV": 0.24}, "standard_errors": {}, "definitions": {"electron_barrier_eV": "The substrate's conduction edge less the Fermi level.", "hole_barrier_eV": "The Fermi level less the substrate's valence edge.", "work_of_separation_J_per_m2": "The energy to part the interface into two relaxed slabs, with the film still strained.", "shortest_distance_across_A": "The shortest distance between an atom of the substrate and one of the film.", "interface_dipole_eV": "How far joining raises the film's levels against the substrate's, from where a common vacuum level puts them."}, "search": ["the learned potential PET-MAD, with D3's dispersion, relaxed 32 placings, and has a work of separation of 0.45 J/m² for this one", "Ho₂O₂Se ends, before relaxing and in one cell of its face, in O, Ho₂Se at 0.9 Å, O at 1.7 Å, O at 3.0 Å", "HoTe ends, before relaxing and in one cell of its face, in HoTe, HoTe at 3.0 Å", "the potential has no spin, and was given Y in place of Ho"], "other_endings": [], "bonding": "shortest distance across 2.27 Å (Ho–O, the film's atom first); contacts within 1.17 times their covalent radii and 0.7 Å of both atoms' shortest: Ho–O 0.7 per nm² at 2.27 Å, Ho–Se 0.7 per nm² at 3.15 Å, Te–Ho 5.6 per nm² at 3.41–3.84 Å, Ho–Ho 2.8 per nm² at 4.27–4.47 Å", "structure": {"cell_A": [[5.684, 7.5, 0.0], [-13.264, 7.5, 0.0], [0.0, 0.0, 46.08]], "symbols": "O Ho Se Ho O O Ho Se Ho O O Ho Se Ho O O Ho Se Ho O O Ho Se Ho O O Ho Se Ho O O Ho Se Ho O O Ho Se Ho O O Ho Se Ho O O Ho Se Ho O O Ho Se Ho O O Ho Se Ho O O Ho Se Ho O O Ho Se Ho O O Ho Se Ho O O Ho Se Ho O O Ho Se Ho O O Ho Se Ho O O Ho Se Ho O O Ho Se Ho O O Ho Se Ho O O Ho Se Ho O O Ho Se Ho O O Ho Se Ho O O Ho Se Ho O O Ho Se Ho O O Ho Se Ho O O Ho Se Ho O O Ho Se Ho O O Ho Se Ho O O Ho Se Ho O O Ho Se Ho O O Ho Se Ho O O Ho Se Ho O O Ho Se Ho O Ho Te Ho Te Ho Te Ho Te Ho Te Ho Te Ho Te Ho Te Ho Te Ho Te Ho Te Ho Te Ho Te Ho Te Ho Te Ho Te Ho Te Ho Te Ho Te Ho Te Ho Te Ho Te Ho Te Ho Te Ho Te Ho Te Ho Te Ho Te Ho Te Ho Te Ho Te Ho Te", "substrate_atoms": 175, "positions_from_the_learned_potential_A": [[-7.58, 11.94, 6.85], [-5.69, 10.95, 7.44], [-7.58, 8.6, 7.32], [-7.58, 13.9, 7.81], [-5.68, 12.95, 8.55], [-5.68, 10.41, 9.64], [-7.58, 9.42, 10.38], [-7.58, 14.69, 10.58], [-5.68, 12.43, 10.71], [-7.58, 11.44, 11.42], [-7.58, 8.97, 12.67], [-5.68, 7.99, 13.41], [-5.68, 13.24, 13.53], [-7.58, 11.0, 13.65], [-5.68, 10.02, 14.39], [-5.68, 7.54, 15.62], [-11.37, 6.55, 16.36], [-7.58, 11.81, 16.48], [-5.68, 9.56, 16.61], [-7.58, 8.58, 17.34], [-5.68, 13.6, 18.57], [-7.58, 12.62, 19.31], [-5.68, 10.37, 19.43], [-7.58, 8.13, 19.56], [-7.58, 14.64, 20.29], [-7.59, 12.17, 21.54], [-5.69, 11.18, 22.23], [-7.59, 8.93, 22.4], [-7.58, 14.19, 22.49], [-5.72, 13.25, 23.31], [-5.67, 10.67, 24.39], [-7.57, 9.75, 25.14], [-9.46, 7.56, 25.55], [-5.66, 12.72, 25.47], [-7.54, 11.75, 26.02], [-3.79, 11.94, 6.85], [-1.9, 10.95, 7.44], [-3.79, 8.6, 7.32], [-9.48, 6.4, 7.81], [-7.58, 5.45, 8.55], [-1.89, 10.41, 9.64], [-3.79, 9.42, 10.38], [-9.47, 7.19, 10.58], [-7.58, 4.93, 10.71], [-3.79, 11.44, 11.42], [-3.79, 8.97, 12.67], [-1.89, 7.99, 13.41], [-7.58, 5.74, 13.53], [-3.79, 11.0, 13.65], [-1.89, 10.02, 14.39], [-1.89, 7.54, 15.62], [-7.58, 6.55, 16.36], [-3.79, 11.81, 16.48], [-1.89, 9.56, 16.61], [-3.79, 8.58, 17.34], [-7.58, 6.1, 18.57], [-3.79, 12.62, 19.31], [-1.89, 10.37, 19.43], [-3.79, 8.13, 19.56], [-9.47, 7.14, 20.29], [-3.8, 12.18, 21.56], [-1.9, 11.19, 22.22], [-3.79, 8.92, 22.39], [-9.48, 6.71, 22.55], [-7.58, 5.71, 23.28], [-1.91, 10.65, 24.39], [-3.8, 9.75, 25.12], [-5.67, 7.49, 25.55], [-7.59, 5.18, 25.44], [-3.81, 11.74, 26.03], [-5.69, 4.44, 6.85], [-3.79, 3.45, 7.44], [0.0, 8.6, 7.32], [-5.69, 6.4, 7.81], [-3.79, 5.45, 8.55], [-3.79, 2.91, 9.64], [0.0, 9.42, 10.38], [-5.68, 7.19, 10.58], [-3.79, 4.93, 10.71], [-5.68, 3.94, 11.42], [-0.0, 8.97, 12.67], [1.89, 7.99, 13.41], [-3.79, 5.74, 13.53], [-5.68, 3.5, 13.65], [-3.79, 2.52, 14.39], [1.89, 7.54, 15.62], [-3.79, 6.55, 16.36], [-5.68, 4.31, 16.48], [1.89, 9.56, 16.61], [0.0, 8.58, 17.34], [-3.79, 6.1, 18.57], [-5.68, 5.12, 19.31], [-3.79, 2.87, 19.43], [-0.0, 8.13, 19.56], [-5.68, 7.14, 20.29], [-5.66, 4.66, 21.56], [-3.77, 3.68, 22.27], [0.02, 8.93, 22.41], [-5.67, 6.69, 22.55], [-3.78, 5.69, 23.34], [-3.7, 3.19, 24.52], [-0.01, 9.73, 25.11], [-1.92, 7.5, 25.57], [-3.84, 5.2, 25.54], [-5.71, 4.19, 26.03], [1.89, 4.44, 6.85], [-9.48, 10.95, 7.44], [-11.37, 8.6, 7.32], [1.89, 6.4, 7.81], [3.79, 5.45, 8.55], [-9.47, 10.41, 9.64], [-11.37, 9.42, 10.38], [1.9, 7.19, 10.58], [-9.47, 12.43, 10.71], [1.9, 3.94, 11.42], [-11.37, 8.97, 12.67], [-9.47, 7.99, 13.41], [3.79, 5.74, 13.53], [1.89, 3.5, 13.65], [-9.47, 10.02, 14.39], [-9.47, 7.54, 15.62], [3.79, 6.55, 16.36], [1.89, 4.31, 16.48], [-9.47, 9.56, 16.61], [-11.37, 8.58, 17.34], [3.79, 6.1, 18.57], [1.89, 5.12, 19.31], [-9.47, 10.37, 19.43], [-11.37, 8.13, 19.56], [1.89, 7.14, 20.29], [1.89, 4.67, 21.58], [-9.48, 11.18, 22.26], [-11.41, 8.93, 22.46], [1.9, 6.69, 22.57], [3.83, 5.74, 23.34], [-9.48, 10.69, 24.44], [-11.38, 9.79, 25.21], [0.02, 0.14, 26.19], [3.82, 5.2, 25.51], [1.9, 4.29, 26.07], [-1.9, 4.44, 6.85], [-0.0, 3.45, 7.44], [-1.89, 1.1, 7.32], [-1.9, 6.4, 7.81], [0.0, 5.45, 8.55], [0.0, 2.91, 9.64], [-1.89, 1.92, 10.38], [-1.89, 7.19, 10.58], [0.0, 4.93, 10.71], [-1.89, 3.94, 11.42], [-1.89, 1.47, 12.67], [0.0, 0.49, 13.41], [0.0, 5.74, 13.53], [-1.89, 3.5, 13.65], [0.0, 2.52, 14.39], [-0.0, 0.04, 15.62], [0.0, 6.55, 16.36], [-1.89, 4.31, 16.48], [-0.0, 2.06, 16.61], [-1.89, 1.08, 17.34], [-0.0, 6.1, 18.57], [-1.89, 5.12, 19.31], [0.0, 2.87, 19.43], [3.79, 8.13, 19.56], [-1.89, 7.14, 20.29], [-1.89, 4.67, 21.56], [-0.02, 3.68, 22.28], [-1.88, 1.4, 22.49], [-1.9, 6.7, 22.56], [-0.01, 5.71, 23.35], [-0.09, 3.2, 24.54], [-1.9, 2.2, 25.31], [1.87, 7.5, 25.6], [0.01, 5.23, 25.53], [-1.88, 4.16, 26.58], [1.0, 3.12, 38.39], [0.05, 0.31, 39.23], [0.05, 0.3, 36.12], [0.99, 3.12, 35.34], [1.03, 3.09, 32.03], [0.03, 0.29, 32.44], [0.03, 0.21, 29.27], [1.06, 3.08, 28.96], [-0.9, 6.87, 38.39], [-1.85, 4.06, 39.23], [-1.85, 4.05, 36.12], [-0.9, 6.87, 35.34], [-0.86, 6.92, 32.07], [-1.83, 4.07, 32.21], [-1.84, 4.11, 28.79], [-0.84, 6.96, 28.99], [2.89, 8.74, 38.39], [1.94, 5.93, 39.23], [1.94, 5.93, 36.12], [2.89, 8.74, 35.34], [2.87, 8.73, 32.02], [1.94, 5.91, 32.67], [1.97, 5.93, 29.64], [2.82, 8.77, 28.93], [-6.58, 8.74, 38.39], [-7.53, 5.93, 39.23], [-7.53, 5.93, 36.12], [-6.59, 8.74, 35.34], [-6.57, 8.73, 32.02], [-7.54, 5.94, 32.79], [-7.54, 5.95, 29.77], [-6.59, 8.74, 28.88], [-2.79, 10.62, 38.39], [-3.74, 7.81, 39.23], [-3.74, 7.8, 36.12], [-2.8, 10.62, 35.34], [-2.78, 10.63, 32.02], [-3.72, 7.82, 32.7], [-3.73, 7.9, 29.66], [-2.74, 10.66, 28.88], [-4.69, 4.99, 38.39], [0.05, 9.68, 39.23], [0.05, 9.68, 36.12], [-4.69, 4.99, 35.34], [-4.71, 5.04, 32.07], [0.07, 9.72, 32.75], [0.02, 9.76, 29.74], [-4.7, 5.09, 28.99], [-8.48, 12.49, 38.39], [-9.43, 9.68, 39.23], [-9.43, 9.68, 36.12], [-8.48, 12.49, 35.34], [-8.49, 12.45, 32.05], [-9.42, 9.65, 32.74], [-9.4, 9.57, 29.73], [-8.52, 12.36, 28.99], [-10.37, 6.87, 38.39], [-5.64, 11.56, 39.23], [-5.64, 11.55, 36.12], [-10.38, 6.87, 35.34], [-10.37, 6.83, 32.06], [-5.64, 11.54, 32.73], [-5.61, 11.48, 29.72], [-10.36, 6.76, 28.98]], "relaxed_positions_A": [[-7.58, 11.94, 6.85], [-5.69, 10.95, 7.44], [-7.58, 8.6, 7.32], [-7.58, 13.9, 7.81], [-5.68, 12.95, 8.55], [-5.68, 10.41, 9.64], [-7.58, 9.42, 10.38], [-7.58, 14.69, 10.58], [-5.68, 12.43, 10.71], [-7.58, 11.44, 11.42], [-7.58, 8.97, 12.67], [-5.68, 7.99, 13.41], [-5.68, 13.24, 13.53], [-7.58, 11.0, 13.65], [-5.68, 10.02, 14.39], [-5.68, 7.54, 15.62], [-11.37, 6.55, 16.36], [-7.58, 11.81, 16.48], [-5.68, 9.56, 16.61], [-7.58, 8.58, 17.34], [-5.68, 13.6, 18.57], [-7.58, 12.62, 19.31], [-5.68, 10.37, 19.43], [-7.58, 8.13, 19.56], [-7.58, 14.64, 20.29], [-7.59, 12.18, 21.51], [-5.68, 11.19, 22.2], [-7.58, 8.93, 22.35], [-7.59, 14.19, 22.49], [-5.71, 13.25, 23.23], [-5.66, 10.67, 24.32], [-7.55, 9.75, 25.08], [-9.46, 7.57, 25.42], [-5.66, 12.73, 25.38], [-7.52, 11.75, 25.89], [-3.79, 11.94, 6.85], [-1.9, 10.95, 7.44], [-3.79, 8.6, 7.32], [-9.48, 6.4, 7.81], [-7.58, 5.45, 8.55], [-1.89, 10.41, 9.64], [-3.79, 9.42, 10.38], [-9.47, 7.19, 10.58], [-7.58, 4.93, 10.71], [-3.79, 11.44, 11.42], [-3.79, 8.97, 12.67], [-1.89, 7.99, 13.41], [-7.58, 5.74, 13.53], [-3.79, 11.0, 13.65], [-1.89, 10.02, 14.39], [-1.89, 7.54, 15.62], [-7.58, 6.55, 16.36], [-3.79, 11.81, 16.48], [-1.89, 9.56, 16.61], [-3.79, 8.58, 17.34], [-7.58, 6.1, 18.57], [-3.79, 12.62, 19.31], [-1.89, 10.37, 19.43], [-3.79, 8.13, 19.56], [-9.47, 7.14, 20.29], [-3.8, 12.18, 21.51], [-1.89, 11.19, 22.19], [-3.79, 8.92, 22.34], [-9.47, 6.71, 22.53], [-7.58, 5.71, 23.21], [-1.9, 10.66, 24.32], [-3.79, 9.76, 25.07], [-5.65, 7.48, 25.43], [-7.58, 5.18, 25.36], [-3.8, 11.78, 25.87], [-5.69, 4.44, 6.85], [-3.79, 3.45, 7.44], [0.0, 8.6, 7.32], [-5.69, 6.4, 7.81], [-3.79, 5.45, 8.55], [-3.79, 2.91, 9.64], [0.0, 9.42, 10.38], [-5.68, 7.19, 10.58], [-3.79, 4.93, 10.71], [-5.68, 3.94, 11.42], [0.0, 8.97, 12.67], [1.89, 7.99, 13.41], [-3.79, 5.74, 13.53], [-5.68, 3.5, 13.65], [-3.79, 2.52, 14.39], [1.89, 7.54, 15.62], [-3.79, 6.55, 16.36], [-5.68, 4.31, 16.48], [1.89, 9.56, 16.61], [0.0, 8.58, 17.34], [-3.79, 6.1, 18.57], [-5.68, 5.12, 19.31], [-3.79, 2.87, 19.43], [0.0, 8.13, 19.56], [-5.68, 7.14, 20.29], [-5.66, 4.66, 21.52], [-3.76, 3.68, 22.25], [0.02, 8.93, 22.35], [-5.66, 6.68, 22.54], [-3.77, 5.68, 23.28], [-3.67, 3.19, 24.45], [-0.0, 9.72, 25.03], [-1.93, 7.51, 25.43], [-3.82, 5.17, 25.49], [-5.7, 4.19, 25.87], [1.89, 4.44, 6.85], [-9.48, 10.95, 7.44], [-11.37, 8.6, 7.32], [1.89, 6.4, 7.81], [3.79, 5.45, 8.55], [-9.47, 10.41, 9.64], [-11.37, 9.42, 10.38], [1.9, 7.19, 10.58], [-9.47, 12.43, 10.71], [1.9, 3.94, 11.42], [-11.37, 8.97, 12.67], [-9.47, 7.99, 13.41], [3.79, 5.74, 13.53], [1.89, 3.5, 13.65], [-9.47, 10.02, 14.39], [-9.47, 7.54, 15.62], [3.79, 6.55, 16.36], [1.89, 4.31, 16.48], [-9.47, 9.56, 16.61], [-11.37, 8.58, 17.34], [3.79, 6.1, 18.57], [1.89, 5.12, 19.31], [-9.47, 10.37, 19.43], [-11.37, 8.13, 19.56], [1.89, 7.14, 20.29], [1.88, 4.68, 21.54], [-9.48, 11.19, 22.24], [-11.4, 8.94, 22.41], [1.89, 6.68, 22.56], [3.82, 5.73, 23.27], [-9.47, 10.69, 24.38], [-11.38, 9.8, 25.15], [0.03, 0.09, 25.92], [3.83, 5.2, 25.44], [1.91, 4.32, 25.9], [-1.9, 4.44, 6.85], [-0.0, 3.45, 7.44], [-1.89, 1.1, 7.32], [-1.9, 6.4, 7.81], [0.0, 5.45, 8.55], [0.0, 2.91, 9.64], [-1.89, 1.92, 10.38], [-1.89, 7.19, 10.58], [0.0, 4.93, 10.71], [-1.89, 3.94, 11.42], [-1.89, 1.47, 12.67], [0.0, 0.49, 13.41], [0.0, 5.74, 13.53], [-1.89, 3.5, 13.65], [0.0, 2.52, 14.39], [0.0, 0.04, 15.62], [0.0, 6.55, 16.36], [-1.89, 4.31, 16.48], [0.0, 2.06, 16.61], [-1.89, 1.08, 17.34], [0.0, 6.1, 18.57], [-1.89, 5.12, 19.31], [0.0, 2.87, 19.43], [3.79, 8.13, 19.56], [-1.89, 7.14, 20.29], [-1.89, 4.67, 21.52], [-0.02, 3.69, 22.27], [-1.88, 1.4, 22.44], [-1.9, 6.69, 22.55], [-0.01, 5.7, 23.29], [-0.11, 3.21, 24.48], [-1.9, 2.21, 25.3], [1.87, 7.49, 25.48], [-0.01, 5.22, 25.49], [-1.9, 4.17, 26.48], [0.99, 3.11, 38.11], [0.04, 0.3, 38.95], [0.04, 0.29, 35.84], [0.99, 3.11, 35.06], [1.04, 3.1, 31.75], [0.02, 0.3, 32.22], [0.04, 0.2, 29.07], [1.04, 3.07, 28.69], [-0.91, 6.86, 38.11], [-1.85, 4.05, 38.95], [-1.85, 4.04, 35.84], [-0.91, 6.86, 35.06], [-0.86, 6.92, 31.79], [-1.84, 4.06, 32.08], [-1.85, 4.12, 28.75], [-0.86, 6.96, 28.75], [2.88, 8.73, 38.11], [1.94, 5.92, 38.95], [1.94, 5.92, 35.84], [2.88, 8.73, 35.06], [2.84, 8.72, 31.77], [1.94, 5.91, 32.42], [1.94, 5.94, 29.38], [2.84, 8.77, 28.71], [-6.59, 8.73, 38.11], [-7.54, 5.92, 38.95], [-7.54, 5.92, 35.84], [-6.59, 8.73, 35.06], [-6.58, 8.73, 31.77], [-7.55, 5.92, 32.54], [-7.55, 5.95, 29.56], [-6.64, 8.73, 28.67], [-2.8, 10.61, 38.11], [-3.75, 7.8, 38.95], [-3.75, 7.79, 35.84], [-2.8, 10.61, 35.06], [-2.8, 10.6, 31.75], [-3.73, 7.8, 32.44], [-3.77, 7.9, 29.42], [-2.74, 10.65, 28.65], [-4.69, 4.98, 38.11], [0.04, 9.67, 38.95], [0.04, 9.67, 35.84], [-4.7, 4.98, 35.06], [-4.74, 5.01, 31.82], [0.04, 9.71, 32.5], [0.03, 9.73, 29.5], [-4.73, 5.09, 28.77], [-8.48, 12.48, 38.11], [-9.43, 9.67, 38.95], [-9.43, 9.67, 35.84], [-8.49, 12.48, 35.06], [-8.51, 12.44, 31.81], [-9.43, 9.64, 32.49], [-9.43, 9.57, 29.48], [-8.53, 12.37, 28.78], [-10.38, 6.86, 38.11], [-5.64, 11.55, 38.95], [-5.64, 11.54, 35.84], [-10.38, 6.86, 35.06], [-10.37, 6.84, 31.81], [-5.65, 11.54, 32.49], [-5.62, 11.47, 29.5], [-10.37, 6.74, 28.76]], "largest_force_eV_per_A": 0.061}, "notes_on_the_results": {"warnings": ["In the joined cell, through much of the slab of HoTe, some distances between neighbours have changed by about 0.3 Å beyond any strain, so it may no longer have the structure that is named."]}, "run_times": ["structure search with the learned potential PET-MAD and D3 (239 atoms): 456 s on 16 vCPUs (AMD EPYC).", "r²SCAN+rVV10 potentials and edges of a bulk crystal in our DFT code (5 atoms): 5 s on 16 vCPUs (AMD EPYC).", "HSE06 band edges of a bulk crystal in our DFT code (5 atoms): 34 s on 16 vCPUs (AMD EPYC).", "r²SCAN+rVV10 relaxation of a slab in our DFT code, 3 runs (64 to 239 atoms): 58 to 2,263 s each on 16 vCPUs (AMD EPYC).", "r²SCAN+rVV10 single point of a slab in our DFT code (239 atoms): 354 s on 60 vCPUs (AMD EPYC).", "r²SCAN+rVV10 single point of a slab in our DFT code, 2 runs (64 to 175 atoms): 64 to 118 s each on 16 vCPUs (AMD EPYC, Intel Xeon)."]}